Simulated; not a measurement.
{"formula": "LaBS3", "space_group": "Pna2_1", "property": "effective masses", "method": {"name": "r²SCAN without spin–orbit coupling or phonons, as the bare bands' conductivity masses, averaged over each edge's carriers at 300 K", "program": "The DFT code and BoltzTraP2 26.3.1", "known_error": "We have no test on bands as narrow as its holes', whose masses depend strongly on the functional, and whose real carriers often hop as small polarons, while in our tests the electrons' masses of 12 semiconductors were 8% off HSE06's."}, "notes": ["A carrier's mass is the harmonic mean over directions.", "The distance to the next band is the least at one k-point, among the states within 0.1 eV of the edge.", "Coordinates of k are in the reciprocal axes of the conventional cell.", "The remaining notes are on the crystal's structure and ground state.", "The gap in r²SCAN is typically 20 to 30% too narrow, by our tests."], "values": {"electron_mass_mₑ": 2.8, "electron_masses_by_direction_mₑ": {"along c": 2.2, "along a": 2.4, "along b": 4.6}, "electron_density_of_states_mass_mₑ": 7.5, "effective_density_of_conduction_states_at_300_K_per_cm3": 5.1e+20, "conduction_bottom_at": "near k = (0.33, 0.2, 0)", "distance_to_the_next_conduction_band_eV": 0.0, "hole_mass_mₑ": 3.4, "hole_masses_by_direction_mₑ": {"along c": 2.0, "along b": 5.0, "along a": 5.2}, "hole_density_of_states_mass_mₑ": 5.5, "effective_density_of_valence_states_at_300_K_per_cm3": 3.2e+20, "valence_top_at": "Γ", "distance_to_the_next_valence_band_eV": 0.0}, "structure": {"cell": {"a": 7.805, "b": 6.04, "c": 9.033}, "sites": [["La", "4a", 0.1138, 0.0738, 0], ["B", "4a", 0.1479, 0.5939, 0.1719], ["S", "4a", 0.0052, 0.5896, 0.0149], ["S", "4a", 0.1719, 0.8347, 0.2917], ["S", "4a", 0.2034, 0.8659, 0.7037]], "relaxed_in": "r²SCAN", "starting_structure": "a guess, made by putting other elements into another crystal's structure, and relaxing or resizing it with learned potentials"}, "ground_state": {"method": "r²SCAN", "program": "dft", "energy_above_hull_meV_per_atom": 0, "magnetic_order": "none"}, "run_times": {"this_property": ["r²SCAN single point with band energies, 6 runs (20 atoms, 24 k-points): from 15 s (bands at 30 k-points) to 55 s (bands at 320 k-points) on 16 vCPUs (AMD EPYC), summing to 4.0 min.", "r²SCAN single point with band energies (20 atoms, 24 k-points, bands at 1 k-point): 15 s on 4 vCPUs (AMD EPYC).", "BoltzTraP2, band interpolation and Boltzmann transport (20 atoms, 12 bands, 653 irreducible k-points): 10 s on 4 vCPUs (AMD EPYC).", "Together these used 66 vCPU-minutes."]}}